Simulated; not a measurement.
{"formula": "Sc4Ni2GaGe4", "space_group": "C2/m", "property": "orbital make-up of the electronic states", "method": {"name": "r²SCAN, with Löwdin's projections of the states", "program": "our DFT code", "known_error": "In our tests on 61 crystals, our DFT code and VASP agreed within 0.05 eV on a centre and 1 point on a share nine times in ten, but another choice of orbitals often changes a share by 10 to 60% of itself, and typically moves a centre by 0.1 eV, or by 0.3 for an early metal's d and 0.7 for a metal's p."}, "notes": ["Our DFT code projects the states on free atoms' orbitals, made orthogonal by Löwdin's method, and our own script averages over energy, so counts and shares are approximate.", "A shell's centre is the mean energy of the middle 80% of its filled states, over all its element's atoms, and its marks are the means around their 10% and 90% points. Its count includes its share of the bonds, so a formally empty shell has one too.", "Energies are from the Fermi level, and states are counted down to −12 eV, or −17 for Sc 3d, Ga 4s, Ga 4p, Ge 4s and Ge 4p. A shell may have gaps between its marks, so its centre is a mean and needn't be a level. Weight in a distant band can pull a mark far out, and the centre too.", "Densities of states are of both spins, and are converged to about 5%, except beside narrow peaks and in dips. Those at the Fermi level are averaged over about 0.1 eV, so beside a steep edge they take in its tail.", "The rest of the states lies in shells that aren't named, such as most elements' outer s, or in no orbital, as between the atoms. Most metals' empty p shells aren't projected on, so their neighbours' counts and shares take in part of that weight.", "The d shell of Sc is wide enough to take in part of the neighbours' states, so its weight in the filled states and at the Fermi level can be too high."], "values": {"filled_shells": {"Sc 3d": {"electrons_per_atom": 1.9, "centre_eV": -2.11, "lower_mark_eV": -6.6, "upper_mark_eV": -0.3}, "Ni 3d": {"electrons_per_atom": 8.9, "centre_eV": -2.11, "lower_mark_eV": -3.5, "upper_mark_eV": -0.8}, "Ga 4s": {"electrons_per_atom": 1.1, "centre_eV": -6.76, "lower_mark_eV": -10.2, "upper_mark_eV": -2.8}, "Ga 4p": {"electrons_per_atom": 2.3, "centre_eV": -3.41, "lower_mark_eV": -9.3, "upper_mark_eV": -0.9}, "Ge 4s": {"electrons_per_atom": 1.4, "centre_eV": -9.18, "lower_mark_eV": -11.0, "upper_mark_eV": -4.9}, "Ge 4p": {"electrons_per_atom": 3.2, "centre_eV": -3.26, "lower_mark_eV": -6.2, "upper_mark_eV": -1.0}}, "states_at_the_fermi_level_per_eV_per_atom": 0.35, "mean_states_per_eV_per_atom_in_ranges_from_the_fermi_level": {"−1.5 to 0 eV": 0.64, "−0.3 to 0 eV": 0.58, "0 to 0.3 eV": 0.3, "0 to 1.5 eV": 0.53}, "shares_at_the_fermi_level_percent": {"Sc 3d": 47, "Ni 3d": 25, "Ge 4p": 19, "Ga 4p": 3, "Ge 4s": 1, "the rest": 5}, "states_at_the_fermi_level_per_eV_per_atom_of_its_element": {"Sc 3d": 0.45, "Ni 3d": 0.48, "Ga 4s": 0.016, "Ga 4p": 0.13, "Ge 4s": 0.007, "Ge 4p": 0.19}}, "structure": {"cell": {"a": 14.511, "b": 3.999, "c": 6.656, "beta": 107.88}, "sites": [["Sc", "4i", 0.3461, 0, 0.0652], ["Sc", "4i", 0.4147, 0, 0.6214], ["Ni", "4i", 0.2229, 0, 0.6204], ["Ga", "2a", 0, 0, 0], ["Ge", "4i", 0.068, 0, 0.6648], ["Ge", "4i", 0.1946, 0, 0.2431]], "relaxed_in": "r²SCAN", "starting_structure": "a guess, made by putting other elements into another crystal's structure, and relaxing or resizing it with learned potentials"}, "ground_state": {"method": "r²SCAN", "program": "our DFT code", "energy_above_hull_meV_per_atom": 4, "magnetic_order": "none"}, "notes_on_the_results": {"notes": ["Within 1.5 eV of the Fermi level the density of states, per eV and atom and averaged over about 0.1 eV, is highest (0.96) at +1.40 eV. Within 1.5 eV of the Fermi level it is lowest (0.29) at +0.15 eV."]}, "run_times": {"this_property": ["Our DFT code, r²SCAN single point with density of states (11 atoms, 486 k-points, 3,179-point k-mesh for the density of states): 68 s on 16 vCPUs (AMD EPYC)."]}}